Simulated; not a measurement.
{"material": "C2/c Ta₂O₅(100) on P4₁2₁2 SiO₂(101)", "family": "junctions of semiconductors and insulators", "design": {"substrate": "SiO2 P4_12_12", "film": "Ta2O5", "fit": 1}, "method": "One abrupt interface between two stoichiometric slabs in vacuum, at 0 K, with the film strained to the substrate. Indices are on the axes of each space group's standard setting. Each crystal was relaxed beforehand in r²SCAN+rVV10 in VASP. The learned potential PET-MAD ranked its faces and endings, and with D3 chose the arrangement, and but for magnetic metals and some other magnets set the film's thinning and inner displacements and each slab's far face, which DFT holds as they are. r²SCAN+rVV10 in our DFT code (PAW, 480 eV, dipole correction) relaxed up to 6 Å on each side of the interface, and the same atoms of each slab alone, for up to three pairs of endings. The values are those of the pair with the highest work of separation less the cost of its two cuts, which is the potential's less what the bare slabs gain in DFT. That pair's bare substrate is then looked up in a table, made once beforehand, of the slabs that this library's calculations relaxed for the same cut of that face. The lowest in the same cell and on the same k-mesh is taken, unless one on another mesh, or in a smaller cell that tiles this one, is clearly lower. Any with more paired anions is passed over. The table's slab is run as it stands, in this cell and on this k-mesh, and here it's 0.41 J/m² lower than the search's own. So the work of separation, the substrate's bare levels and the dipole are that slab's. The bare film is the search's own, and may not be its lowest. The field that carries the joined cell's band edges to the interface is still fitted with the search's own slab. Band edges are those of the unstrained bulk crystals in HSE06, plus any spin–orbit shift, lined up by the atoms' potentials in each slab's middle, and followed to the interface along any field there. The spin–orbit shifts of Ta₂O₅ are from r²SCAN in VASP.", "check_against_measurements": {"summary": "The valence offsets were compared with published measurements on 103 pairs, whatever face was measured, and the conduction offsets on 40, many of them derived from measured gaps. They were 0.91 and 0.93 eV off (root mean square). Half of the valence offsets were within 0.38 eV, but 19 missed by over 1 eV, and the worst by 3.9 eV. Sorted afterwards, those with a face that is said to be made neutral by a partly filled plane, or with a warning of a field, did no better than predicting no change, and those with a gap of over 6 eV were about 1.2 eV off. The work and the dipole are unchecked. About a fifth of the library was added after this comparison: most of its magnets, ordered alloys and semimetals, every crystal of over 24 atoms, and those with Pr, Nd or a noble gas.", "properties": {"valence offset": {"bar": "missed, with a mean error in a change of 0.92 eV, against a bar of 0.35 and 1.76 for predicting no change", "least_change_taken_as_resolved": "0.95 eV"}, "conduction offset": {"bar": "missed, with a mean error in a change of 0.70 eV, against a bar of 0.35 and 1.42 for predicting no change", "least_change_taken_as_resolved": "0.95 eV"}}}, "known_limit": "Our DFT code often warns that a k-mesh, which is shifted off Γ, lacks the crystal's symmetry. For 107 bulk crystals with that warning, the HSE06 gaps were within 0.1 eV of VASP's. Its effect on the slabs is untested.", "warnings": ["This is the B form of Ta₂O₅, which is made under pressure, and not the form of usual films.", "Nothing tests how far the two crystals would react in time, or whether this interface could be grown. Other faces, endings or oxygen contents can give very different values."], "caution": "Some of these results are doubtful; see the notes after them.", "substrate": {"formula": "SiO2", "space_group": "P4_12_12", "lattice_lengths_A": [4.954, 4.954, 6.855], "face": "(101)", "cells_in_the_ending": 1, "outer_planes_before_relaxing": "O, SiO at 1.5 Å, SiO₂ at 2.0 Å, SiO₂ at 2.5 Å", "on_the_relaxed_bare_face": "each element's outermost atom lies at a depth of 0.0 Å for O and 0.7 Å for Si", "hse06_gap_eV": 7.56, "r2scan_rvv10_gap_without_spin_orbit_coupling_eV": 6.27, "spin_orbit_coupling_included": false, "bare_ionisation_energy_eV": 8.78, "bare_electron_affinity_eV": 1.22}, "film": {"formula": "Ta2O5", "space_group": "C2/c", "lattice_lengths_A": [12.798, 4.838, 5.511], "face": "(100)", "cells_in_the_ending": 1, "outer_planes_before_relaxing": "O₂, Ta₂ at 0.8 Å, O₂ at 1.2 Å, O₂ at 2.5 Å", "on_the_relaxed_bare_face": "each element's outermost atom lies at a depth of 0.0 Å for O and 0.7 Å for Ta", "note": "The lattice lengths are the unstrained crystal's, and the bare levels the strained film's.", "hse06_gap_eV": 4.66, "r2scan_rvv10_gap_without_spin_orbit_coupling_eV": 3.68, "spin_orbit_coupling_included": true, "bare_ionisation_energy_eV": 8.76, "bare_electron_affinity_eV": 4.09}, "fit": "3 cells of Ta₂O₅(100) on 2 of SiO₂(101), with [010] along [010], in 83.8 Å² and 246 atoms; the film is strained by +2.4% and +2.3% in the plane and −1.6% along its normal", "values": {"valence_offset_eV": 0.33, "conduction_offset_eV": -2.56, "work_of_separation_J_per_m2": 2.17, "shortest_distance_across_A": 1.62, "interface_dipole_eV": 0.31, "alignment": "straddling (type I), with the lower conduction edge in Ta₂O₅ and the higher valence edge in Ta₂O₅"}, "standard_errors": {}, "definitions": {"valence_offset_eV": "The film's valence edge less the substrate's.", "conduction_offset_eV": "The film's conduction edge less the substrate's.", "work_of_separation_J_per_m2": "The energy to part the interface into two relaxed slabs, with the film still strained.", "shortest_distance_across_A": "The shortest distance between an atom of the substrate and one of the film.", "interface_dipole_eV": "How far joining raises the film's levels against the substrate's, from where a common vacuum level puts them."}, "search": ["the learned potential PET-MAD, with D3's dispersion, relaxed 32 placings, and has a work of separation of 2.52 J/m² for this one, against its own bare slabs", "SiO₂ ends, before relaxing and in one cell of its face, in O, SiO at 1.5 Å, SiO₂ at 2.0 Å, SiO₂ at 2.5 Å", "Ta₂O₅ ends, before relaxing and in one cell of its face, in O₂, Ta₂ at 0.8 Å, O₂ at 1.2 Å, O₂ at 2.5 Å"], "other_endings": [], "bonding": "shortest distance across 1.62 Å (O–Si, the film's atom first); contacts within 1.17 times their covalent radii and 0.7 Å of both atoms' shortest: O–Si 2.4 per nm² at 1.62 Å, Ta–O 2.4 per nm² at 1.92–1.93 Å", "structure": {"cell_A": [[4.954, 0.0, 0.0], [0.0, 16.915, 0.0], [0.0, 0.0, 51.84]], "symbols": "O Si O O Si O O Si O O Si O O Si O O Si O O Si O O Si O O Si O O Si O O Si O O Si O O Si O O Si O O Si O O Si O O Si O O Si O O Si O O Si O O Si O O Si O O Si O O Si O O Si O O Si O O Si O O Si O O Si O O Si O O Si O O Si O O Si O O Si O O Si O O Si O O Si O O Si O O Si O O Si O O O Ta Ta O O O O O O Ta Ta O O O O Ta Ta O O O O O O Ta Ta O O O O Ta Ta O O O O O O Ta Ta O O O O Ta Ta O O O O O O Ta Ta O O O O Ta Ta O O O O O O Ta Ta O O O O Ta Ta O O O O O O Ta Ta O O O O Ta Ta O O O O O O Ta Ta O O O O Ta Ta O O O O O O Ta Ta O O O O Ta Ta O O O O O O Ta Ta O O", "substrate_atoms": 120, "positions_from_the_learned_potential_A": [[3.91, 5.02, 6.82], [4.21, 5.91, 8.03], [3.92, 7.58, 7.97], [0.82, 5.94, 8.57], [1.11, 2.04, 8.89], [4.56, 1.63, 8.78], [2.12, 0.86, 8.78], [3.64, 0.25, 9.02], [3.33, 5.47, 9.4], [1.57, 3.47, 9.24], [1.78, 5.12, 9.53], [3.79, 8.3, 10.56], [1.32, 5.32, 11.05], [3.99, 0.32, 12.1], [3.65, 1.9, 12.1], [0.57, 0.08, 12.53], [0.96, 4.87, 12.54], [4.38, 4.38, 12.63], [1.91, 3.65, 13.01], [3.44, 3.16, 13.1], [3.05, 7.95, 13.11], [1.17, 6.13, 13.52], [1.51, 7.71, 13.55], [3.78, 2.69, 14.61], [1.3, 8.24, 15.05], [3.99, 3.22, 16.11], [3.65, 4.8, 16.14], [0.57, 2.98, 16.55], [0.96, 7.77, 16.56], [4.38, 7.28, 16.65], [1.91, 6.55, 17.02], [3.44, 6.06, 17.12], [3.05, 2.39, 17.13], [1.17, 0.57, 17.54], [1.51, 2.15, 17.56], [3.78, 5.59, 18.62], [1.3, 2.69, 19.07], [3.99, 6.12, 20.13], [3.65, 7.7, 20.15], [0.57, 5.88, 20.56], [0.96, 2.21, 20.57], [4.38, 1.73, 20.66], [1.91, 0.99, 21.04], [3.44, 0.5, 21.13], [3.05, 5.29, 21.14], [1.18, 3.47, 21.54], [1.51, 5.04, 21.59], [3.64, 0.08, 22.66], [1.23, 5.47, 23.12], [4.04, 0.26, 24.2], [4.03, 1.8, 24.67], [0.56, 16.52, 24.22], [1.04, 4.79, 24.59], [4.48, 4.34, 24.88], [2.01, 3.51, 24.74], [3.48, 3.17, 25.34], [3.41, 7.43, 24.81], [1.39, 5.97, 25.66], [1.9, 7.48, 25.36], [0.81, 16.73, 26.72], [3.91, 13.48, 6.82], [4.21, 14.37, 8.03], [3.92, 16.04, 7.97], [0.82, 14.4, 8.57], [1.11, 10.5, 8.89], [4.56, 10.09, 8.78], [2.12, 9.31, 8.78], [3.64, 8.71, 9.02], [3.33, 13.92, 9.4], [1.57, 11.93, 9.24], [1.78, 13.58, 9.53], [3.79, 16.76, 10.56], [1.32, 13.77, 11.05], [3.99, 8.78, 12.1], [3.65, 10.36, 12.1], [0.57, 8.53, 12.53], [0.96, 13.33, 12.54], [4.38, 12.84, 12.63], [1.91, 12.1, 13.01], [3.44, 11.62, 13.1], [3.05, 16.41, 13.11], [1.17, 14.59, 13.52], [1.51, 16.17, 13.55], [3.78, 11.14, 14.61], [1.3, 16.7, 15.05], [3.99, 11.68, 16.11], [3.65, 13.25, 16.14], [0.57, 11.44, 16.55], [0.96, 16.23, 16.56], [4.38, 15.74, 16.65], [1.91, 15.0, 17.02], [3.44, 14.52, 17.12], [3.05, 10.85, 17.13], [1.17, 9.03, 17.54], [1.51, 10.61, 17.56], [3.78, 14.05, 18.62], [1.3, 11.14, 19.07], [3.99, 14.58, 20.13], [3.65, 16.16, 20.15], [0.57, 14.34, 20.56], [0.96, 10.67, 20.57], [4.38, 10.18, 20.66], [1.91, 9.45, 21.04], [3.44, 8.96, 21.13], [3.05, 13.75, 21.14], [1.16, 11.93, 21.54], [1.52, 13.5, 21.6], [3.89, 8.58, 22.61], [1.49, 13.86, 23.17], [4.31, 8.61, 24.16], [4.0, 10.04, 24.84], [0.92, 8.23, 24.31], [1.28, 13.19, 24.64], [4.75, 12.57, 24.63], [2.3, 12.01, 25.09], [3.81, 11.53, 25.42], [3.01, 16.37, 25.14], [1.43, 14.4, 25.71], [1.48, 16.02, 25.45], [1.93, 8.32, 26.72], [3.84, 9.17, 45.02], [3.79, 6.35, 45.02], [4.95, 7.74, 44.3], [2.68, 4.92, 44.3], [1.32, 6.31, 44.33], [1.36, 9.12, 44.33], [3.23, 4.95, 42.49], [4.41, 7.77, 42.49], [1.59, 6.82, 41.13], [1.09, 4.0, 41.14], [2.57, 5.33, 40.74], [0.11, 8.15, 40.74], [3.48, 9.09, 39.98], [4.15, 6.27, 39.97], [1.68, 5.15, 38.87], [1.01, 7.97, 38.87], [2.58, 8.91, 38.09], [0.11, 6.09, 38.09], [3.58, 7.43, 37.71], [4.06, 4.61, 37.71], [0.82, 6.52, 36.37], [1.86, 9.34, 36.37], [4.06, 8.43, 35.04], [3.58, 5.61, 35.04], [0.11, 6.95, 34.65], [2.58, 4.13, 34.65], [1.01, 5.07, 33.87], [1.68, 7.9, 33.87], [4.16, 6.76, 32.78], [3.47, 3.95, 32.76], [0.11, 4.91, 32.04], [2.6, 7.72, 31.96], [1.11, 9.06, 31.6], [1.6, 6.21, 31.62], [3.36, 8.06, 30.3], [4.41, 5.24, 30.26], [1.18, 4.01, 28.18], [1.45, 6.9, 28.94], [2.89, 8.22, 28.37], [0.25, 5.61, 28.61], [3.83, 6.51, 27.74], [4.45, 9.19, 27.95], [3.84, 14.81, 45.02], [3.79, 11.99, 45.02], [4.95, 13.38, 44.3], [2.68, 10.56, 44.3], [1.32, 11.94, 44.33], [1.36, 14.76, 44.33], [3.23, 10.59, 42.49], [4.41, 13.41, 42.49], [1.59, 12.46, 41.13], [1.09, 9.64, 41.14], [2.57, 10.97, 40.74], [0.11, 13.79, 40.74], [3.48, 14.73, 39.98], [4.15, 11.91, 39.97], [1.68, 10.78, 38.87], [1.01, 13.61, 38.87], [2.58, 14.55, 38.09], [0.11, 11.73, 38.09], [3.58, 13.07, 37.71], [4.06, 10.25, 37.71], [0.82, 12.16, 36.37], [1.86, 14.98, 36.37], [4.06, 14.07, 35.04], [3.58, 11.25, 35.04], [0.11, 12.59, 34.65], [2.58, 9.77, 34.65], [1.01, 10.71, 33.87], [1.68, 13.53, 33.87], [4.16, 12.41, 32.76], [3.5, 9.61, 32.75], [0.13, 10.54, 31.98], [2.57, 13.37, 32.03], [1.09, 14.67, 31.62], [1.62, 11.86, 31.63], [3.22, 13.67, 30.25], [4.55, 11.0, 30.16], [1.9, 9.87, 28.78], [1.45, 12.47, 28.17], [2.43, 14.03, 28.6], [0.35, 10.85, 28.45], [4.17, 11.59, 27.01], [3.79, 14.96, 27.73], [3.84, 3.53, 45.02], [3.79, 0.71, 45.02], [4.95, 2.1, 44.3], [2.68, 16.2, 44.3], [1.32, 0.67, 44.33], [1.36, 3.49, 44.33], [3.23, 16.23, 42.49], [4.41, 2.13, 42.49], [1.59, 1.18, 41.13], [1.09, 15.28, 41.14], [2.57, 16.6, 40.74], [0.11, 2.51, 40.74], [3.48, 3.45, 39.98], [4.15, 0.64, 39.97], [1.68, 16.42, 38.87], [1.01, 2.33, 38.87], [2.58, 3.27, 38.09], [0.11, 0.45, 38.09], [3.58, 1.8, 37.71], [4.06, 15.89, 37.71], [0.82, 0.89, 36.37], [1.86, 3.7, 36.37], [4.06, 2.79, 35.04], [3.58, 16.89, 35.04], [0.11, 1.32, 34.65], [2.58, 15.41, 34.65], [1.01, 16.35, 33.87], [1.68, 2.26, 33.87], [4.14, 1.15, 32.74], [3.48, 15.22, 32.77], [0.09, 16.18, 31.95], [2.56, 2.09, 31.98], [1.06, 3.4, 31.63], [1.57, 0.6, 31.6], [3.08, 2.56, 30.15], [4.29, 16.49, 30.28], [1.24, 15.32, 28.94], [0.78, 1.39, 28.78], [2.3, 2.39, 28.45], [4.74, 16.65, 28.34], [3.2, 0.74, 27.97], [3.35, 3.1, 26.95]], "relaxed_positions_A": [[3.91, 5.02, 6.82], [4.21, 5.91, 8.03], [3.92, 7.58, 7.97], [0.82, 5.94, 8.57], [1.11, 2.04, 8.89], [4.56, 1.63, 8.78], [2.12, 0.86, 8.78], [3.64, 0.25, 9.02], [3.33, 5.47, 9.4], [1.57, 3.47, 9.24], [1.78, 5.12, 9.53], [3.79, 8.3, 10.56], [1.32, 5.32, 11.05], [3.99, 0.32, 12.1], [3.65, 1.9, 12.1], [0.57, 0.08, 12.53], [0.96, 4.87, 12.54], [4.38, 4.38, 12.63], [1.91, 3.65, 13.01], [3.44, 3.16, 13.1], [3.05, 7.95, 13.11], [1.17, 6.13, 13.52], [1.51, 7.71, 13.55], [3.78, 2.69, 14.61], [1.3, 8.24, 15.05], [3.99, 3.22, 16.11], [3.65, 4.8, 16.14], [0.57, 2.98, 16.55], [0.96, 7.77, 16.56], [4.38, 7.28, 16.65], [1.91, 6.55, 17.02], [3.44, 6.06, 17.12], [3.05, 2.39, 17.13], [1.17, 0.57, 17.54], [1.51, 2.15, 17.56], [3.78, 5.59, 18.62], [1.3, 2.69, 19.07], [3.99, 6.12, 20.13], [3.65, 7.7, 20.15], [0.57, 5.88, 20.56], [0.96, 2.21, 20.57], [4.38, 1.73, 20.66], [1.91, 0.99, 21.04], [3.44, 0.5, 21.13], [3.05, 5.29, 21.14], [1.17, 3.47, 21.54], [1.51, 5.04, 21.58], [3.64, 0.08, 22.65], [1.24, 5.48, 23.12], [4.05, 0.26, 24.19], [4.03, 1.8, 24.67], [0.57, 16.51, 24.22], [1.04, 4.8, 24.58], [4.48, 4.34, 24.86], [2.01, 3.51, 24.74], [3.48, 3.17, 25.34], [3.41, 7.43, 24.81], [1.38, 5.96, 25.67], [1.89, 7.49, 25.37], [0.83, 16.74, 26.72], [3.91, 13.48, 6.82], [4.21, 14.37, 8.03], [3.92, 16.04, 7.97], [0.82, 14.4, 8.57], [1.11, 10.5, 8.89], [4.56, 10.09, 8.78], [2.12, 9.31, 8.78], [3.64, 8.71, 9.02], [3.33, 13.92, 9.4], [1.57, 11.93, 9.24], [1.78, 13.58, 9.53], [3.79, 16.76, 10.56], [1.32, 13.77, 11.05], [3.99, 8.78, 12.1], [3.65, 10.36, 12.1], [0.57, 8.53, 12.53], [0.96, 13.33, 12.54], [4.38, 12.84, 12.63], [1.91, 12.1, 13.01], [3.44, 11.62, 13.1], [3.05, 16.41, 13.11], [1.17, 14.59, 13.52], [1.51, 16.17, 13.55], [3.78, 11.14, 14.61], [1.3, 16.7, 15.05], [3.99, 11.68, 16.11], [3.65, 13.25, 16.14], [0.57, 11.44, 16.55], [0.96, 16.23, 16.56], [4.38, 15.74, 16.65], [1.91, 15.0, 17.02], [3.44, 14.52, 17.12], [3.05, 10.85, 17.13], [1.17, 9.03, 17.54], [1.51, 10.61, 17.56], [3.78, 14.05, 18.62], [1.3, 11.14, 19.07], [3.99, 14.58, 20.13], [3.65, 16.16, 20.15], [0.57, 14.34, 20.56], [0.96, 10.67, 20.57], [4.38, 10.18, 20.66], [1.91, 9.45, 21.04], [3.44, 8.96, 21.13], [3.05, 13.75, 21.14], [1.16, 11.93, 21.54], [1.52, 13.5, 21.6], [3.89, 8.58, 22.61], [1.48, 13.87, 23.17], [4.3, 8.6, 24.16], [4.01, 10.04, 24.84], [0.91, 8.23, 24.3], [1.27, 13.19, 24.63], [4.75, 12.57, 24.63], [2.29, 12.0, 25.08], [3.8, 11.53, 25.42], [3.02, 16.36, 25.14], [1.43, 14.4, 25.72], [1.48, 16.01, 25.46], [1.91, 8.33, 26.72], [3.83, 9.16, 45.01], [3.79, 6.34, 45.01], [4.94, 7.73, 44.29], [2.68, 4.92, 44.29], [1.32, 6.3, 44.33], [1.36, 9.12, 44.32], [3.23, 4.95, 42.48], [4.4, 7.77, 42.48], [1.59, 6.81, 41.13], [1.09, 3.99, 41.13], [2.57, 5.32, 40.74], [0.11, 8.14, 40.73], [3.48, 9.09, 39.97], [4.15, 6.27, 39.96], [1.67, 5.14, 38.86], [1.01, 7.96, 38.86], [2.58, 8.9, 38.09], [0.11, 6.08, 38.08], [3.58, 7.43, 37.7], [4.06, 4.61, 37.7], [0.82, 6.52, 36.36], [1.86, 9.33, 36.36], [4.06, 8.43, 35.03], [3.58, 5.6, 35.03], [0.11, 6.95, 34.64], [2.58, 4.13, 34.64], [1.01, 5.07, 33.87], [1.67, 7.89, 33.86], [4.16, 6.76, 32.76], [3.47, 3.95, 32.74], [0.11, 4.91, 32.02], [2.6, 7.72, 31.96], [1.11, 9.06, 31.59], [1.6, 6.22, 31.61], [3.36, 8.05, 30.29], [4.41, 5.24, 30.25], [1.18, 4.0, 28.18], [1.43, 6.89, 28.94], [2.89, 8.22, 28.37], [0.24, 5.6, 28.58], [3.81, 6.51, 27.74], [4.44, 9.19, 27.94], [3.83, 14.8, 45.01], [3.79, 11.98, 45.01], [4.94, 13.37, 44.29], [2.68, 10.55, 44.29], [1.32, 11.94, 44.33], [1.36, 14.76, 44.32], [3.23, 10.59, 42.48], [4.4, 13.41, 42.48], [1.59, 12.45, 41.13], [1.09, 9.63, 41.13], [2.57, 10.96, 40.74], [0.11, 13.78, 40.73], [3.48, 14.72, 39.97], [4.15, 11.91, 39.96], [1.67, 10.78, 38.86], [1.01, 13.6, 38.86], [2.58, 14.54, 38.09], [0.11, 11.72, 38.08], [3.58, 13.07, 37.7], [4.06, 10.25, 37.7], [0.82, 12.16, 36.36], [1.86, 14.97, 36.36], [4.06, 14.06, 35.03], [3.58, 11.24, 35.03], [0.11, 12.59, 34.64], [2.58, 9.77, 34.64], [1.01, 10.71, 33.87], [1.67, 13.53, 33.86], [4.16, 12.41, 32.74], [3.5, 9.6, 32.74], [0.12, 10.54, 31.97], [2.57, 13.37, 32.02], [1.09, 14.68, 31.61], [1.62, 11.86, 31.62], [3.22, 13.67, 30.23], [4.53, 11.0, 30.16], [1.88, 9.86, 28.8], [1.44, 12.46, 28.18], [2.44, 14.02, 28.57], [0.34, 10.85, 28.45], [4.14, 11.6, 27.01], [3.81, 14.96, 27.73], [3.83, 3.52, 45.01], [3.79, 0.7, 45.01], [4.94, 2.1, 44.29], [2.68, 16.19, 44.29], [1.32, 0.66, 44.33], [1.36, 3.48, 44.32], [3.23, 16.22, 42.48], [4.4, 2.13, 42.48], [1.59, 1.17, 41.13], [1.09, 15.27, 41.13], [2.57, 16.6, 40.74], [0.11, 2.5, 40.73], [3.48, 3.45, 39.97], [4.15, 0.63, 39.96], [1.67, 16.42, 38.86], [1.01, 2.32, 38.86], [2.58, 3.26, 38.09], [0.11, 0.45, 38.08], [3.58, 1.79, 37.7], [4.06, 15.88, 37.7], [0.82, 0.88, 36.36], [1.86, 3.7, 36.36], [4.06, 2.79, 35.03], [3.58, 16.88, 35.03], [0.11, 1.31, 34.64], [2.58, 15.41, 34.64], [1.01, 16.35, 33.87], [1.67, 2.25, 33.86], [4.14, 1.15, 32.73], [3.48, 15.21, 32.76], [0.09, 16.18, 31.95], [2.56, 2.09, 31.97], [1.06, 3.4, 31.62], [1.58, 0.6, 31.59], [3.1, 2.56, 30.15], [4.29, 16.49, 30.27], [1.26, 15.32, 28.93], [0.79, 1.38, 28.79], [2.31, 2.39, 28.45], [4.74, 16.65, 28.34], [3.22, 0.74, 27.96], [3.37, 3.12, 26.95]], "largest_force_eV_per_A": 0.029}, "notes_on_the_results": {"warnings": ["The slab of SiO₂ carries a field, by which its levels are put 0.27 eV higher at the interface than in its middle. The values are less sure for that.", "Alone, the slab of SiO₂ has states deep in its gap, as a face that isn't fully reconstructed does. Its bare levels, the dipole and the work may therefore be far from a real surface's, and so may the line-up where the crystals hardly bond.", "The joined cell has rearranged, moving an atom of O in Ta₂O₅ by 1.4 Å, and another search could end elsewhere.", "The crystals have begun to react or mix, and the values include that. These atoms have lost at least half of their shortest bonds to their own crystal, and are bonded to the other: 2 O of Ta₂O₅ (from Ta to Si).", "Alone, the slab of SiO₂ has rearranged, moving an atom of O by 2.7 Å. Its bare levels are that slab's, and the work is measured against it.", "The method joins the film to the table's slab again only where under 0.5 J/m² of work is left, so this joined cell is the search's own, and may not be the lowest. A lower one would have a higher work, and could have another line-up and dipole.", "The comparison with measurements had each search's own bare slabs and joined cell, so it doesn't test a work that is found this way."]}, "run_times": ["structure search with the learned potential PET-MAD and D3 (246 atoms): 774 s on 16 vCPUs (AMD EPYC).", "r²SCAN+rVV10 potentials and edges of a bulk crystal in our DFT code, 2 runs (12 to 14 atoms): 4 to 9 s each on 16 vCPUs (AMD EPYC, Intel Xeon).", "HSE06 band edges of a bulk crystal in our DFT code, 2 runs (12 to 14 atoms): 8 to 10 s each on 16 vCPUs (AMD EPYC).", "r²SCAN+rVV10 relaxation of a slab in our DFT code, 3 runs (120 to 246 atoms): 115 to 715 s each on 16 vCPUs (AMD EPYC).", "r²SCAN+rVV10 single point of a slab in our DFT code, 3 runs (120 to 246 atoms): 36 to 740 s each on 16 vCPUs (AMD EPYC, Intel Xeon).", "r²SCAN+rVV10 single point of the table's slab in our DFT code (120 atoms): 96 s on 16 vCPUs (Intel Xeon).", "HSE06 band edges of SiO₂, at listed points and over the zone, in our DFT code (12 atoms): 13 s on 16 vCPUs (AMD EPYC).", "HSE06 band edges of Ta₂O₅, at listed points and over the zone, in our DFT code (14 atoms): 20 s on 16 vCPUs (AMD EPYC)."]}